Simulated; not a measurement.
{"property": "segregation of a dopant, solute or vacancy to a planar fault", "host": "Ti", "host_structure": "hcp", "fault": "top of the slip by 1/3[-1 2 -1 0] on (1 0 -1 0)", "guest": "Mo on a site of Ti", "series": ["Guests on sites of Ti at the top of the slip by 1/3[-1 2 -1 0] on (1 0 -1 0) in hcp Ti"], "definition": "A segregation energy is that of the cell with the guest at a site, less that with it at the reference, 11.1 Å from the fault's middle. A negative one means that the fault binds the guest. The crystal has slipped by 0.35 of the vector, where its energy is highest, so a negative one lowers the barrier to slip.", "method": "r²SCAN, with plane waves and PAW, in a fixed periodic cell of 144 sites, in which the faults lie 23 Å apart and the guest 11.0 Å from its images. The learned potential PET-MAD, which knows no charge, relaxed 15 starts, with the guest or its neighbours pushed off each site. r²SCAN relaxed every atom, from each ideal site, keeping each start's symmetry, with each atomic plane's centre held sideways. The plane waves faded out smoothly about a cutoff of 450 eV, with Gaussian smearing of 0.2 eV, and energies are taken to zero width. It was relaxed on 3×3×1 k-points, and its energy is on 6×6×2. The DFT code's search for lower electronic states ran on each final structure, on the coarser mesh, and included magnetic ones. PBEsol and RPBE repeated the main sites as single points on r²SCAN's structures, at 330 and 330 eV. The structures were scaled by 0.989 for PBEsol and 1.011 for RPBE, which brings the pure host to that functional's own volume. There is no spin–orbit coupling, and no vibration or temperature. Neighbours are listed out to 3.51 Å, or to 1.22 times the nearest one's distance if that is more. As the guest left the centre of a far site, it was also pushed that way at each site where it had stayed at the centre, and the opposite way to its move at every site, and relaxed again.", "known_errors": "These segregation energies haven't been checked against measurements. Wider or longer cells, or denser k-meshes, moved the energies of ten substitutional solutes in nonmagnetic elemental metals by 0.005 eV (5%) on average, and at most by 0.02. Larger cells weren't tried in compounds. A search with three times the starts and no symmetry changed one of 13 cases drawn at random, none of them an interstitial, by over 0.01 eV. That was Ni in TiN, by 0.06, which can leave its site in several directions. A metal's expansion is an estimate, corrected by the finer mesh's stress and a guessed stiffness, and can differ by 0.05 Å from its relaxed structure's.", "doubts": ["Some of these results are doubtful; see the notes after them."], "segregation_energy_on_the_site_nearest_the_fault's_middle_eV": {"PBEsol": -0.355, "RPBE": -0.328}, "lowest_site_near_the_fault": {"height_ang": -1.85, "segregation_energy_eV": {"PBEsol": -0.381, "RPBE": -0.386}}, "sites": [{"height_ang": -0.81, "segregation_energy_eV": {"PBEsol": -0.355, "RPBE": -0.328}, "r2SCAN": {"without_the_guest": {"neighbours_ang": "1 Ti at 2.703, 6 Ti at 2.935, 2 Ti at 2.994, 2 Ti at 3.014, 2 Ti at 3.416", "moment_muB": -0.44}, "neighbours_ang": "1 Ti at 2.550, 1 Ti at 2.829, 2 Ti at 2.837, 4 Ti at 2.929, 1 Ti at 2.951, 1 Ti at 2.971, 1 Ti at 3.068", "move_off_the_site_ang": 0.11, "moment_muB": -0.13}}, {"height_ang": -1.85, "segregation_energy_eV": {"PBEsol": -0.381, "RPBE": -0.386}, "r2SCAN": {"without_the_guest": {"neighbours_ang": "1 Ti at 2.703, 2 Ti at 2.801, 2 Ti at 2.898, 6 Ti at 2.935", "moment_muB": 0.41}, "neighbours_ang": "1 Ti at 2.588, 2 Ti at 2.683, 2 Ti at 2.731, 2 Ti at 2.750, 1 Ti at 3.017, 2 Ti at 3.165, 1 Ti at 3.247, 1 Ti at 3.469", "move_off_the_site_ang": 0.39, "moment_muB": 0.03}}, {"height_ang": -3.42, "r2SCAN": {"without_the_guest": {"neighbours_ang": "2 Ti at 2.801, 4 Ti at 2.898, 2 Ti at 2.936, 2 Ti at 2.957, 2 Ti at 2.994", "moment_muB": 0.0}, "neighbours_ang": "2 Ti at 2.674, 1 Ti at 2.772, 1 Ti at 2.856, 1 Ti at 2.863, 1 Ti at 2.896, 2 Ti at 2.988, 2 Ti at 3.003, 1 Ti at 3.153, 1 Ti at 3.164", "move_off_the_site_ang": 0.27, "moment_muB": 0.02}}, {"height_ang": -9.42, "r2SCAN": {"without_the_guest": {"neighbours_ang": "2 Ti at 2.866, 4 Ti at 2.879, 6 Ti at 2.936", "moment_muB": -0.01}, "neighbours_ang": "2 Ti at 2.728, 2 Ti at 2.761, 1 Ti at 2.877, 1 Ti at 2.886, 4 Ti at 2.963, 2 Ti at 3.094", "move_off_the_site_ang": 0.24, "moment_muB": -0.0}}, {"height_ang": 11.1, "role": "the reference", "stands_at_eV": 0.0, "r2SCAN": {"without_the_guest": {"neighbours_ang": "2 Ti at 2.866, 4 Ti at 2.876, 4 Ti at 2.936, 2 Ti at 2.943", "moment_muB": -0.0}, "neighbours_ang": "2 Ti at 2.725, 2 Ti at 2.763, 2 Ti at 2.881, 4 Ti at 2.962, 2 Ti at 3.104", "move_off_the_site_ang": 0.25, "moment_muB": 0.01}}], "clean_fault_r2SCAN": {"energy_mJ_per_m2": 294, "expansion_along_the_normal_ang": 0.18, "volume_for_each_site_ang3": 17.45}, "perfect_crystal_r2SCAN": {"space_group": "P6_3/mmc (194)", "unstrained_cell_to_which_the_indices_refer": {"a_ang": 2.936, "b_ang": 2.936, "c_ang": 4.639, "alpha": 90.0, "beta": 90.0, "gamma": 120.0}, "bulk_modulus_at_fixed_shape_and_sites_GPa": 117}, "structures_r2SCAN": {"about": "The atoms are those nearest the guest, in Å from it, with z along the fault's normal.", "cell_ang": [[5.872, -9.278, 0.0], [5.872, 9.278, 0.0], [0.44, 0.0, 23.067]], "at_a_height_of_-0.81_ang": ["Mo 0.000 0.000 0.000", "Ti 0.580 0.000 2.483", "Ti -2.829 0.000 -0.024", "Ti -0.943 2.235 1.472", "Ti -0.943 -2.235 1.472", "Ti 1.501 2.288 -1.042", "Ti 1.501 -2.288 -1.042", "Ti -1.340 2.341 -1.142", "Ti -1.340 -2.341 -1.142", "Ti -1.343 0.000 -2.628", "Ti 2.971 0.000 0.007", "Ti 1.525 0.000 -2.662", "Ti 2.054 2.331 1.628", "Ti 2.054 -2.331 1.628", "Ti -2.404 0.000 2.615", "Ti 0.087 2.336 -3.624", "Ti 0.087 -2.336 -3.624", "Ti 3.514 0.000 2.638", "Ti 0.112 4.651 -0.074", "Ti 0.112 -4.651 -0.074", "Ti 0.519 2.303 4.167", "Ti 0.519 -2.303 4.167", "Ti -3.900 -2.320 1.556", "Ti -3.900 2.320 1.556", "Ti -4.279 -2.320 -1.102", "Ti -4.279 2.320 -1.102", "Ti -4.306 0.000 -2.645", "Ti -2.839 -2.313 -3.600", "Ti -2.839 2.313 -3.600", "Ti -0.932 0.000 5.089"], "at_the_reference": ["Mo 0.000 0.000 0.000", "Ti -0.001 -2.325 -1.420", "Ti -0.001 2.325 -1.420", "Ti 1.462 0.000 -2.345", "Ti -1.464 0.000 -2.345", "Ti 2.870 0.000 0.240", "Ti -2.872 0.000 0.239", "Ti 1.422 -2.341 1.126", "Ti 1.422 2.341 1.126", "Ti -1.424 -2.340 1.126", "Ti -1.424 2.340 1.126", "Ti 1.410 0.000 2.765", "Ti -1.413 0.000 2.765", "Ti 2.926 -2.315 -1.431", "Ti 2.926 2.315 -1.431", "Ti -2.929 -2.315 -1.431", "Ti -2.929 2.315 -1.431", "Ti -0.001 -2.342 3.702", "Ti -0.001 2.342 3.702", "Ti -0.001 4.646 0.263", "Ti -0.001 -4.646 0.263", "Ti 1.461 -2.328 -3.984", "Ti 1.461 2.328 -3.984", "Ti -1.463 -2.328 -3.985", "Ti -1.463 2.328 -3.985", "Ti -0.001 0.000 -4.880", "Ti 4.398 0.000 -2.285", "Ti -4.401 0.000 -2.285", "Ti 4.385 -2.299 1.104", "Ti 4.385 2.299 1.104"]}, "notes_on_the_results": {"doubts": ["r²SCAN gave the host's atoms moments of up to 0.63 μB, though it isn't a magnet, and magnetised the fault even without a guest. It tends to overstate metals' magnetism."]}, "run_times": ["r²SCAN relaxation of the perfect crystal, in the DFT code (2 atoms): 17 s on 8 vCPUs (AMD EPYC).", "r²SCAN single points of the perfect crystal, in the DFT code (18 atoms): 259 s on 8 vCPUs (AMD EPYC).", "r²SCAN relaxations and single points along a slip, in the DFT code, 2 runs (18 atoms): 1,032 to 3,156 s each on 16 vCPUs (AMD EPYC).", "a search of a guest's sites and forms on the learned potential PET-MAD (144 atoms): 35 s on 16 vCPUs (AMD EPYC).", "r²SCAN runs of the wide cell without a guest, in the DFT code, 2 runs (144 atoms): 105 to 595 s each on 16 vCPUs (AMD EPYC).", "r²SCAN relaxation and single point of a guest at one site, in the DFT code, 8 runs (144 atoms): 8,378 to 11,911 s each on 32 vCPUs (AMD EPYC, AMD EPYC 9755, Intel Xeon).", "r²SCAN relaxation and single point of a guest at one site, in the DFT code, 2 runs (144 atoms): 379 to 414 s each on one H100.", "PBEsol search for the perfect crystal's volume, in the DFT code (2 atoms): 5 s on 8 vCPUs (AMD EPYC).", "PBEsol single points on r²SCAN's structures, in the DFT code, 3 runs (144 atoms): 1,353 to 2,398 s each on 16 vCPUs (Intel Xeon, Intel Xeon 6975P-C, Intel Xeon Platinum 8488C).", "RPBE search for the perfect crystal's volume, in the DFT code (2 atoms): 7 s on 8 vCPUs (AMD EPYC).", "RPBE single points on r²SCAN's structures, in the DFT code, 3 runs (144 atoms): 1,471 to 2,696 s each on 16 vCPUs (Intel Xeon, Intel Xeon 6975P-C)."]}